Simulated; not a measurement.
{"property": "nucleation of a metal on a surface: a small cluster, flat against heaped", "metal": "Fe", "atoms": 2, "substrate": "bare MgO(100)", "series": ["Fe clusters on bare MgO(100), by the number of atoms", "Clusters of 2 atoms on bare MgO(100), by the metal", "Clusters of 2 Fe atoms, by the substrate"], "slab": "The slab was cut from the bulk crystal, with 3 planes, of which the lowest is held. Its back is bare and relaxed. Its cell has 96 atoms.", "method": "Plane-wave PAW DFT, with a dipole correction, a 2×2 k-mesh shifted off Γ and 0.03 eV of Gaussian smearing, from which the energies are extrapolated to none. r²SCAN+rVV10 (cutoff 570 eV) chose the structures. PBEsol (510 eV) and rev-vdW-DF2 (510 eV) relaxed those again wherever they give a value, with no wider search. All are on r²SCAN+rVV10's lattice. HSE06+D3(BJ) (510 eV) gives single points on r²SCAN+rVV10's structures. In the DFT code each final energy had a search for lower electronic states with collinear spins, which doesn't try every magnetic order. There is no spin–orbit, zero-point or thermal term, and no vibrations were calculated. The free atom is in each method's lowest state, which needn't be the real atom's.", "search": "The learned potentials PET-MAD-S v1.6.0 and PET-OMat-S v1.0.0 (with D3) and a third one relaxed 350 random, grown and altered starts, and any that split or came within 4.3 Å of its periodic image was dropped. r²SCAN+rVV10 at 450 eV on a 1×1 k-mesh shifted off Γ began to relax 13 of their low structures, and went on with 8, of which 4 had the full settings. A potential also chose some of the relaxations' steps, but every structure here ends on DFT's own forces (at most 0.06 eV/Å, or 0.08 in the other relaxed methods).", "definitions": "A cluster is heaped if an atom sits on top of others, or stands over 1.2 Å above one and clearly further from the slab, so an upright one counts. Any other is called flat, and can be tilted, puckered or even three-dimensional. Either may be a saddle. One under which a bond of the slab has parted counts apart, as reacted. Reactions, alloying and defects weren't searched for. But for their difference, the energies are of the lower of flat and heaped, and a positive binding is a gain.", "known_errors": "This method missed our own marks against measurements. In r²SCAN+rVV10, dimers' binding on metals had a median error of 47% (0.09 eV; always guessing the measured median gives 34%), too strong in 6 of 14, with the right sign in 10 of 11 changes over 0.1 eV. Lone atoms' binding, nearly all on metals, had a median error of 26% (0.53 eV; always guessing the measured median gives 15%), too strong in 21 of 26, with the right sign in 48 of 62 changes over 0.1 eV. Whether the flat cluster of six is the lower gave the observed wetting in 50 of 59 pairs, and wrongly said 'wets' in 9 and 'does not wet' in 0, while guessing that metals alone are wetted gets 50. No nitride, silica or passivated face was among these. A search of twice the effort from another seed, on 25 random pairs of this sort, ended over 0.1 eV lower for 8 of 129 structures and as much higher for 1 (by at most 1.2 eV, or 11% of that one's binding against free atoms). It found 6 forms that the first hadn't, and missed 3. With a denser mesh (and a metal one layer thicker) or a wider sheet, the binding per atom of 12 clusters of four against free atoms moved by at most 0.09 eV (2%). Heaped less flat moved by at most 0.11 eV (10% of its mean size), but for one case whose new search missed the lowest heap, by 2.0 eV.", "energies_eV": {"heaped less flat, for the whole cluster (positive if flat is lower)": {"r²SCAN+rVV10": 0.53, "PBEsol": 0.66, "rev-vdW-DF2": 0.44, "HSE06+D3(BJ)": 0.3}, "binding per atom, against lone adatoms": {"r²SCAN+rVV10": 0.25, "PBEsol": 0.9, "rev-vdW-DF2": 0.72, "HSE06+D3(BJ)": -0.09}, "binding of the last atom, against a lone adatom": {"r²SCAN+rVV10": 0.5, "PBEsol": 1.79, "rev-vdW-DF2": 1.44, "HSE06+D3(BJ)": -0.19}, "energy per atom over the bulk metal": {"r²SCAN+rVV10": 2.93, "PBEsol": 3.09, "rev-vdW-DF2": 2.87}, "binding per atom, against free atoms": {"r²SCAN+rVV10": 1.96, "PBEsol": 2.57, "rev-vdW-DF2": 2.16, "HSE06+D3(BJ)": 1.35}}, "agreement_on_the_sign": {"heaped less flat, for the whole cluster (positive if flat is lower)": "all 4 methods agree", "binding per atom, against lone adatoms": "the methods disagree"}, "changes_of_form": ["Of the heaped structures that r²SCAN+rVV10 followed, 5 became flat. So the one that is given may be barely stable, or a saddle."], "structures_in_r²SCAN+rVV10": {"surface_cell_ang": [[11.87, 0.0], [0.0, 11.87]], "flat": {"shape": "a line", "raised_atoms": 0, "distances_between_neighbours_ang": [2.16], "each_atom's_nearest_in_the_slab_ang": ["O 1.92", "O 1.92"], "heights_over_the_clean_slab's_highest_atom_but_H_ang": [1.94, 1.94], "largest_move_of_a_slab_atom_but_H_ang": 0.16, "bader_charge_e": -0.15, "atoms'_Hirshfeld_moments_muB": [3.0, 3.0], "moment_of_the_cell_muB": 6.0, "highest_filled_and_lowest_empty_level_on_the_mesh_from_the_vacuum_eV": [-3.17, -2.38], "binding_within_the_cluster_lifted_off_and_frozen_eV": 1.77, "binding_of_that_frozen_cluster_to_the_slab_eV": 2.14, "distance_to_its_periodic_image_ang": 9.7, "atoms_from_its_middle_ang": ["Fe 0.07 1.08 0.00", "Fe -0.07 -1.08 0.00"], "nearest_slab_atoms_ang": ["O 0.01 -1.57 -1.86", "O -0.01 1.57 -1.86", "Mg -1.63 0.01 -1.90", "Mg 1.63 -0.01 -1.90", "Mg 1.53 3.02 -1.97", "Mg -1.53 -3.02 -1.97", "Mg 1.53 -3.02 -1.96", "Mg -1.53 3.02 -1.96"]}, "heaped": {"shape": "a line", "raised_atoms": 1, "distances_between_neighbours_ang": [2.16], "each_atom's_nearest_in_the_slab_ang": ["O 4.03", "O 1.87"], "heights_over_the_clean_slab's_highest_atom_but_H_ang": [4.09, 1.93], "largest_move_of_a_slab_atom_but_H_ang": 0.08, "bader_charge_e": -0.1, "atoms'_Hirshfeld_moments_muB": [3.5, 2.5], "moment_of_the_cell_muB": 6.0, "highest_filled_and_lowest_empty_level_on_the_mesh_from_the_vacuum_eV": [-3.45, -1.89], "binding_within_the_cluster_lifted_off_and_frozen_eV": 1.77, "binding_of_that_frozen_cluster_to_the_slab_eV": 1.61, "distance_to_its_periodic_image_ang": 11.9, "atoms_from_its_middle_ang": ["Fe -0.01 0.00 1.08", "Fe 0.01 0.00 -1.08"], "nearest_slab_atoms_ang": ["O 0.02 0.00 -2.95", "Mg -1.52 -1.54 -3.03", "Mg -1.52 1.54 -3.03", "Mg 1.55 -1.54 -3.03", "Mg 1.55 1.54 -3.03"]}}, "states_in_HSE06+D3(BJ)": {"flat": {"moment_of_the_cell_muB": 6.0, "highest_filled_and_lowest_empty_level_on_the_mesh_from_the_vacuum_eV": [-3.32, -2.05]}, "heaped": {"moment_of_the_cell_muB": 6.0, "highest_filled_and_lowest_empty_level_on_the_mesh_from_the_vacuum_eV": [-3.89, -1.47]}, "clean slab": {"band_edges_from_the_vacuum_on_a_2x2_mesh_through_Gamma_eV": [-6.11, -1.22]}, "D3's_part_of_heaped_less_flat_which_can_jump_with_coordination_eV": 0.25}, "lone_adatom": {"binding_against_the_free_atom_eV": {"r²SCAN+rVV10": 1.71, "PBEsol": 1.67, "rev-vdW-DF2": 1.44, "HSE06+D3(BJ)": 1.44}, "in_r²SCAN+rVV10": {"each_atom's_nearest_in_the_slab_ang": ["O 1.89"], "heights_over_the_clean_slab's_highest_atom_but_H_ang": [2.0], "largest_move_of_a_slab_atom_but_H_ang": 0.11, "bader_charge_e": -0.08, "atoms'_Hirshfeld_moments_muB": [3.9], "moment_of_the_cell_muB": 4.0, "highest_filled_and_lowest_empty_level_on_the_mesh_from_the_vacuum_eV": [-4.08, -1.81]}}, "free_atom's_unpaired_electrons": {"r²SCAN+rVV10": 4.0, "PBEsol": 4.0, "rev-vdW-DF2": 4.0, "HSE06+D3(BJ)": 4.0}, "bulk_metal_cohesive_energy_eV": {"r²SCAN+rVV10": 4.88, "PBEsol": 5.66, "rev-vdW-DF2": 5.03}, "clean_slab_in_r²SCAN+rVV10": {"band_edges_from_the_vacuum_on_a_2x2_mesh_through_Gamma_eV": [-5.46, -1.36]}, "run_times": ["relaxations with a learned potential, and not DFT, 4 runs (97 to 98 atoms): 1 to 8 s each on one shared H100.", "search for a cluster's structures on the learned potential PET-MAD-S v1.6.0, 2 runs (97 to 98 atoms): 152 to 429 s each on 8 vCPUs (AMD EPYC).", "search for a cluster's structures on the learned potential PET-OMat-S v1.0.0, 2 runs (97 to 98 atoms): 108 to 213 s each on 8 vCPUs (AMD EPYC, Intel Xeon).", "r²SCAN+rVV10 points of a first look at a cluster, in the DFT code, 4 runs (97 to 98 atoms): 12 to 14 s each on one H100.", "r²SCAN+rVV10 points of a first look at a cluster (first steps chosen on PET-MAD-S v1.6.0, corrected to them), in the DFT code, 4 runs (97 to 98 atoms): 21 to 26 s each on one H100.", "r²SCAN+rVV10 points of a first look at a cluster (first steps chosen on PET-OMat-S v1.0.0, corrected to them), in the DFT code, 10 runs (97 to 98 atoms): 19 to 37 s each on one H100.", "r²SCAN+rVV10 points that relax a cluster, in the DFT code, 3 runs (98 atoms): 11 to 20 s each on one H100.", "r²SCAN+rVV10 points that relax a cluster (first steps chosen on PET-MAD-S v1.6.0, corrected to them), in the DFT code, 2 runs (97 to 98 atoms): 17 to 23 s each on one H100.", "r²SCAN+rVV10 points that relax a cluster (first steps chosen on PET-OMat-S v1.0.0, corrected to them), in the DFT code, 5 runs (97 to 98 atoms): 33 to 50 s each on one H100.", "r²SCAN+rVV10 points that relax a cluster, with the search for lower states (first steps chosen on PET-MAD-S v1.6.0, corrected to them), in the DFT code (98 atoms): 62 s on one H100.", "r²SCAN+rVV10 points that relax a cluster, with the search for lower states (first steps chosen on PET-OMat-S v1.0.0, corrected to them), in the DFT code, 2 runs (97 to 98 atoms): 29 to 76 s each on one H100.", "r²SCAN+rVV10 points that relax a cluster, with the search for lower states, in the DFT code, 2 runs (98 atoms): 40 to 64 s each on one H100.", "PBEsol points that relax a cluster, with the search for lower states (first steps chosen on PET-MAD-S v1.6.0, corrected to them), in the DFT code (98 atoms): 39 s on one H100.", "rev-vdW-DF2 points that relax a cluster, with the search for lower states (first steps chosen on PET-MAD-S v1.6.0, corrected to them), in the DFT code (98 atoms): 42 s on one H100.", "HSE06+D3(BJ) single point of a cluster on its slab, with the search for lower states, in the DFT code, 3 runs (97 to 98 atoms): 60 to 217 s each on one H100.", "r²SCAN+rVV10 single points of a cluster lifted off its slab, with the search for lower states, in the DFT code, 2 runs (2 atoms): 16 to 17 s each on one H100.", "PBEsol points that relax a cluster, with the search for lower states, in the DFT code (98 atoms): 30 s on one H100.", "rev-vdW-DF2 points that relax a cluster, with the search for lower states, in the DFT code (98 atoms): 36 s on one H100.", "r²SCAN+rVV10 relaxation of a clean slab (96 atoms): 110 s on 16 vCPUs (AMD EPYC).", "test of whether clusters break a slab's bonds, on the learned potential PET-MAD-S v1.6.0 (100 atoms): 116 s on 4 vCPUs (Intel Xeon).", "test of whether clusters break a slab's bonds, on the learned potential PET-OMat-S v1.0.0 (100 atoms): 56 s on 4 vCPUs (Intel Xeon).", "drawing of a cluster's random starts, 14 runs (97 to 102 atoms): 2 to 7 s each on 4 vCPUs (AMD EPYC, Intel Xeon).", "PBEsol relaxation of a clean slab, 2 runs (96 atoms): 14 to 66 s each on 16 vCPUs (AMD EPYC).", "PBEsol points that relax a cluster, with the search for lower states (first steps chosen on PET-OMat-S v1.0.0, corrected to them), in the DFT code (97 atoms): 23 s on one H100.", "rev-vdW-DF2 relaxation of a clean slab, 2 runs (96 atoms): 28 to 109 s each on 16 vCPUs (AMD EPYC).", "rev-vdW-DF2 points that relax a cluster, with the search for lower states (first steps chosen on PET-OMat-S v1.0.0, corrected to them), in the DFT code (97 atoms): 24 s on one H100.", "r²SCAN+rVV10 single point of a clean slab, with the search for lower states, in the DFT code (96 atoms): 92 s on 16 vCPUs (AMD EPYC).", "r²SCAN+rVV10 states of a free atom in the DFT code (1 atoms): 213 s on 8 vCPUs (AMD EPYC).", "r²SCAN+rVV10 relaxation of a bulk metal in the DFT code (1 atoms): 12 s on 8 vCPUs (AMD EPYC).", "r²SCAN+rVV10 single point of a clean slab, for its band edges, in the DFT code (96 atoms): 9 s on one H200.", "PBEsol single point of a clean slab, with the search for lower states, in the DFT code (96 atoms): 52 s on 16 vCPUs (AMD EPYC).", "PBEsol states of a free atom in the DFT code (1 atoms): 42 s on 8 vCPUs (AMD EPYC).", "PBEsol relaxation of a bulk metal in the DFT code (1 atoms): 9 s on 8 vCPUs (AMD EPYC).", "rev-vdW-DF2 single point of a clean slab, with the search for lower states, in the DFT code (96 atoms): 68 s on 16 vCPUs (AMD EPYC).", "rev-vdW-DF2 states of a free atom in the DFT code (1 atoms): 270 s on 8 vCPUs (AMD EPYC).", "rev-vdW-DF2 relaxation of a bulk metal in the DFT code (1 atoms): 11 s on 8 vCPUs (AMD EPYC).", "HSE06+D3(BJ) single point of a clean slab, with the search for lower states, in the DFT code (96 atoms): 44 s on one H200.", "HSE06+D3(BJ) states of a free atom in the DFT code (1 atoms): 283 s on 8 vCPUs (Intel Xeon).", "HSE06+D3(BJ) single point of a clean slab, for its band edges, in the DFT code (96 atoms): 10 s on one H100."]}